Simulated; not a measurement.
{"formula": "Ca3LaRhO6", "space_group": "R-3c", "property": "orbital make-up of the electronic states", "method": {"name": "r²SCAN, with Löwdin's projections of the states", "program": "our DFT code", "known_error": "In our tests on 61 crystals, our DFT code and VASP agreed within 0.05 eV on a centre and 1 point on a share nine times in ten, but another choice of orbitals often changes a share by 10 to 60% of itself, and typically moves a centre by 0.1 eV, or by 0.3 for an early metal's d and 0.7 for a metal's p."}, "notes": ["Our DFT code projects the states on free atoms' orbitals, made orthogonal by Löwdin's method, and our own script averages over energy, so counts and shares are approximate.", "A shell's centre is the mean energy of the middle 80% of its filled states, over all its element's atoms, and its marks are the means around their 10% and 90% points. Its count includes its share of the bonds, so a formally empty shell has one too.", "What a shell has below the lowest energy that is counted, as in the 2s bands of N, O and F, is left out, so its count can be short.", "Energies are from the valence-band top, and states are counted down to −12 eV. A shell may have gaps between its marks, so its centre is a mean and needn't be a level. Weight in a distant band can pull a mark far out, and the centre too.", "The shares of the highest filled and the lowest empty state are means over any states that are degenerate with them. Those within 0.3 eV can differ, since a flatter band nearby can outweigh that state.", "The rest of the states lies in shells that aren't named, such as most elements' outer s, or in no orbital, as between the atoms. Most metals' empty p shells aren't projected on, so their neighbours' counts and shares take in part of that weight.", "The empty d shell of Ca is projected on for the shares, and not for the counts.", "The d shells of Ca and La are wide enough to take in part of the neighbours' states, so their weight in the filled states can be too high.", "The f shell of La is empty in the free atom, so its count is mixed in from other states, and its weight in the filled states depends much on the projection.", "The remaining notes are on the crystal's structure and ground state.", "In our tests on compounds of Rh, Ir, Pd, Pt or Au with oxygen or a halogen, the gap in r²SCAN was typically 30 to 50% narrower than HSE06's, which may itself be too wide."], "structure": {"cell": {"a": 9.388, "c": 11.453}, "sites": [["Ca", "18e", 0.3717, 0, 0.25], ["La", "6a", 0, 0, 0.25], ["Rh", "6b", 0, 0, 0], ["O", "36f", 0.0356, 0.1974, 0.3973]], "relaxed_in": "r²SCAN", "starting_structure": "a guess, made by putting other elements into a known structure and scaling its cell"}, "values": {"filled_shells": {"La 5d": {"electrons_per_atom": 1.4, "centre_eV": -3.65, "lower_mark_eV": -5.2, "upper_mark_eV": -1.8}, "La 4f": {"electrons_per_atom": 0.3, "centre_eV": -2.56, "lower_mark_eV": -4.5, "upper_mark_eV": -0.9}, "Rh 4d": {"electrons_per_atom": 7.3, "centre_eV": -2.71, "lower_mark_eV": -5.1, "upper_mark_eV": -0.3}, "O 2p": {"electrons_per_atom": 5.1, "centre_eV": -3.11, "lower_mark_eV": -4.9, "upper_mark_eV": -1.4}}, "shares_within_0.3_eV_of_the_valence_band_top_percent": {"Rh 4d": 54, "O 2p": 41, "Ca 3d": 1, "La 5d": 1, "the rest": 2}, "shares_within_0.3_eV_of_the_conduction_band_bottom_percent": {"Rh 4d": 52, "O 2p": 29, "Ca 3d": 7, "La 5d": 3, "La 4f": 1, "the rest": 8}, "shares_of_the_highest_filled_state_percent": {"Rh 4d": 52, "O 2p": 45, "Ca 3d": 1, "the rest": 3}, "shares_of_the_lowest_empty_state_percent": {"Rh 4d": 57, "O 2p": 28, "Ca 3d": 6, "La 4f": 1, "the rest": 8}}, "ground_state": {"method": "r²SCAN", "program": "our DFT code", "energy_above_hull_meV_per_atom": 104, "magnetic_order": "none"}, "run_times": {"this_property": ["Our DFT code, r²SCAN single point with density of states, 2 runs (22 atoms, 4×4×4 k-mesh, 9×9×9 k-mesh for the density of states): 22 to 26 s each on 16 vCPUs (AMD EPYC).", "Of these, the runs added for the analysis of the shells (methods run: r²SCAN) used 5.9 vCPU-minutes.", "Of these, the runs added for the analysis of the band edges (methods run: r²SCAN) used 6.9 vCPU-minutes.", "A calculation may also rest on runs that weren't added for it."]}}